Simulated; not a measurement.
{"formula": "Co2ZnGa5", "space_group": "P4_2/m", "property": "Bader charges", "method": {"name": "r²SCAN, with Bader's analysis of the density", "program": "our DFT code", "known_error": "In our tests on over 100 crystals, our DFT code's and VASP's mean charges of an element differed by 0.01 e in the median, and by about 0.3 e at most, in perchlorates, where our DFT code's match a calculation with all the electrons."}, "notes": ["A Bader charge is not an oxidation state: in a salt it's usually smaller, and in an alloy it also counts how the atoms share the space.", "Our own script averages the atoms' charges, and gives any maximum of the density on a bond between two like atoms of a non-metal or metalloid to those atoms.", "Electrons between the atoms, as in an electride, count as an atom's unless the density has a maximum there."], "caution": "The crystal's structure or ground state is in some doubt; see the notes after the results.", "values": {"mean_charges_e": {"Co": -0.6, "Zn": 0.15, "Ga": 0.21}, "mean_basin_volumes_Å3": {"Co": 13.2, "Zn": 14.2, "Ga": 16.2}}, "structure": {"cell": {"a": 6.22, "c": 6.288}, "sites": [["Co", "4j", 0.1588, 0.3525, 0], ["Zn", "2a", 0, 0, 0], ["Ga", "2b", 0.5, 0.5, 0], ["Ga", "8k", 0.148, 0.6633, 0.2394]], "relaxed_in": "r²SCAN", "starting_structure": "a guess, made by putting other elements into another crystal's structure, and relaxing or resizing it with learned potentials"}, "ground_state": {"method": "r²SCAN", "program": "our DFT code", "energy_above_hull_meV_per_atom": 0, "magnetic_order": "ferromagnetic"}, "notes_on_the_results": {"notes": ["The remaining notes are on the crystal's structure and ground state.", "DFT often gives a metal weak moments that the real one lacks, so this one's may not be real."]}, "run_times": {"this_property": ["Our DFT code, r²SCAN single point with Bader charges (16 atoms, 512 k-points, spin-polarised): 93 s on 16 vCPUs (AMD EPYC)."]}}